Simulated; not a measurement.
{"property": "nucleation of a metal on a surface: a small cluster, flat against heaped", "metal": "Nb", "atoms": 6, "substrate": "bare α-Al₂O₃(0001)", "series": ["Nb clusters on bare α-Al₂O₃(0001), by the number of atoms", "Clusters of 6 atoms on bare α-Al₂O₃(0001), by the metal", "Clusters of 6 Nb atoms, by the substrate"], "slab": "The slab was cut from the bulk crystal, with 4 Al–O₃–Al layers, of which the lowest is held. Its back is bare and relaxed. Its cell has 140 atoms.", "method": "Plane-wave PAW DFT, with a dipole correction, a 2×2 k-mesh and 0.03 eV of Gaussian smearing, from which the energies are extrapolated to none. r²SCAN+rVV10 (cutoff 570 eV) chose the structures. PBEsol (510 eV) and rev-vdW-DF2 (510 eV) relaxed those again wherever they give a value, with no wider search. All are on r²SCAN+rVV10's lattice. HSE06+D3(BJ) (510 eV) gives single points on r²SCAN+rVV10's structures. In the DFT code each final energy had a search for lower electronic states with collinear spins, which doesn't try every magnetic order. There is no spin–orbit, zero-point or thermal term, and no vibrations were calculated. The free atom is in each method's lowest state, which needn't be the real atom's.", "search": "The learned potentials PET-MAD-S v1.6.0 and PET-OMat-S v1.0.0 (with D3) and a third one relaxed 490 random, grown and altered starts, and any that split or came within 4.3 Å of its periodic image was dropped. r²SCAN+rVV10 at 450 eV on a 1×1 k-mesh shifted off Γ began to relax 23 of their low structures, and went on with 8, of which 3 had the full settings. A potential also chose some of the relaxations' steps, but every structure here ends on DFT's own forces (at most 0.06 eV/Å, or 0.08 in the other relaxed methods).", "definitions": "A cluster is heaped if an atom sits on top of others, or stands over 1.2 Å above one and clearly further from the slab, so an upright one counts. Any other is called flat, and can be tilted, puckered or even three-dimensional. Either may be a saddle. One under which a bond of the slab has parted counts apart, as reacted. Reactions, alloying and defects weren't searched for. But for their difference, the energies are of the lower of flat and heaped, and a positive binding is a gain.", "known_errors": "This method missed our own marks against measurements. In r²SCAN+rVV10, dimers' binding on metals had a median error of 47% (0.09 eV; always guessing the measured median gives 34%), too strong in 6 of 14, with the right sign in 10 of 11 changes over 0.1 eV. Lone atoms' binding, nearly all on metals, had a median error of 26% (0.53 eV; always guessing the measured median gives 15%), too strong in 21 of 26, with the right sign in 48 of 62 changes over 0.1 eV. Whether the flat cluster of six is the lower gave the observed wetting in 50 of 59 pairs, and wrongly said 'wets' in 9 and 'does not wet' in 0, while guessing that metals alone are wetted gets 50. No nitride, silica or passivated face was among these. A search of twice the effort from another seed, on 25 random pairs of this sort, ended over 0.1 eV lower for 8 of 129 structures and as much higher for 1 (by at most 1.2 eV, or 11% of that one's binding against free atoms). It found 6 forms that the first hadn't, and missed 3. With a denser mesh (and a metal one layer thicker) or a wider sheet, the binding per atom of 12 clusters of four against free atoms moved by at most 0.09 eV (2%). Heaped less flat moved by at most 0.11 eV (10% of its mean size), but for one case whose new search missed the lowest heap, by 2.0 eV.", "doubts": ["Some of these results are doubtful; see the notes after them."], "note": "Its flat form's atoms differ in height by 1.8 Å, so that form isn't a level layer.", "energies_eV": {"heaped less flat, for the whole cluster (positive if flat is lower)": {"r²SCAN+rVV10": -0.22, "PBEsol": -0.17, "rev-vdW-DF2": -0.2, "HSE06+D3(BJ)": -0.08}, "binding per atom, against lone adatoms": {"r²SCAN+rVV10": 1.67, "PBEsol": 2.23, "rev-vdW-DF2": 2.04, "HSE06+D3(BJ)": 1.65}, "binding of the last atom, against a lone adatom": {"r²SCAN+rVV10": 1.86, "PBEsol": 2.55, "rev-vdW-DF2": 2.38}, "energy per atom over the bulk metal": {"r²SCAN+rVV10": 1.91, "PBEsol": 1.97, "rev-vdW-DF2": 1.86}, "binding per atom, against free atoms": {"r²SCAN+rVV10": 4.85, "PBEsol": 5.73, "rev-vdW-DF2": 5.49, "HSE06+D3(BJ)": 4.85}, "binding against two clusters, of 4 and 2 atoms": {"r²SCAN+rVV10": 2.73, "PBEsol": 3.57, "rev-vdW-DF2": 3.35, "HSE06+D3(BJ)": 2.61}, "binding against two clusters, of 3 and 3 atoms": {"r²SCAN+rVV10": 2.45, "PBEsol": 2.97, "rev-vdW-DF2": 2.8}}, "agreement_on_the_sign": {"heaped less flat, for the whole cluster (positive if flat is lower)": "all 4 methods agree", "binding per atom, against lone adatoms": "all 4 methods agree"}, "structures_in_r²SCAN+rVV10": {"surface_cell_ang": [[12.58, 0.0], [-6.29, 10.89]], "flat": {"shape": "three-dimensional", "raised_atoms": 0, "distances_between_neighbours_ang": [2.3, 2.31, 2.57, 2.62, 2.64, 2.75, 2.77, 2.8, 3.03, 3.31], "each_atom's_nearest_in_the_slab_ang": ["Al 2.84", "O 2.27", "Al 2.69", "O 2.16, O 2.17, O 2.24", "O 2.24", "O 2.22, O 2.34, O 2.44"], "heights_over_the_clean_slab's_highest_atom_but_H_ang": [3.07, 2.11, 3.13, 1.38, 1.95, 1.67], "largest_move_of_a_slab_atom_but_H_ang": 0.58, "bader_charge_e": 1.54, "atoms'_Hirshfeld_moments_muB": [0.0, 0.4, -0.2, -0.3, -1.0, 1.2], "moment_of_the_cell_muB": 0.0, "highest_filled_and_lowest_empty_level_on_the_mesh_from_the_vacuum_eV": [-3.75, -3.02], "binding_within_the_cluster_lifted_off_and_frozen_eV": 18.0, "binding_of_that_frozen_cluster_to_the_slab_eV": 10.89, "distance_to_its_periodic_image_ang": 6.7, "atoms_from_its_middle_ang": ["Nb 1.40 0.80 0.85", "Nb 0.56 -1.70 -0.11", "Nb -1.24 -0.69 0.91", "Nb -0.56 1.33 -0.84", "Nb 2.91 -0.55 -0.26", "Nb -3.07 0.81 -0.55"], "nearest_slab_atoms_ang": ["O 0.68 0.84 -2.52", "O -0.93 2.73 -2.46", "O -1.87 0.31 -2.35", "O 2.60 -1.21 -2.38", "O -0.02 -1.85 -2.30", "O -3.68 2.23 -2.31", "O -4.41 -0.27 -2.28", "Al -1.65 -1.38 -1.65", "Al 2.90 -2.89 -1.70", "Al 2.03 1.84 -1.71", "O 3.53 1.18 -2.35", "Al -3.34 0.77 -3.36", "Al -2.43 3.34 -1.67", "Al -0.64 1.33 -3.78", "O 5.16 -0.82 -2.32", "O 1.64 -3.91 -2.36", "Al 1.08 -0.77 -3.29", "Al 3.77 -0.29 -3.53"]}, "heaped": {"shape": "three-dimensional", "raised_atoms": 1, "distances_between_neighbours_ang": [2.38, 2.44, 2.45, 2.5, 2.51, 2.57, 2.63, 2.8, 2.84, 2.94, 2.96, 2.99], "each_atom's_nearest_in_the_slab_ang": ["O 2.17", "O 2.22", "O 2.23", "Al 2.80", "Al 4.58", "Al 2.81"], "heights_over_the_clean_slab's_highest_atom_but_H_ang": [1.86, 1.87, 2.01, 3.23, 4.25, 3.23], "largest_move_of_a_slab_atom_but_H_ang": 0.48, "atoms'_Hirshfeld_moments_muB": [0.3, -0.3, 0.4, 0.7, 0.0, 0.7], "moment_of_the_cell_muB": 2.0, "highest_filled_and_lowest_empty_level_on_the_mesh_from_the_vacuum_eV": [-3.73, -2.96], "binding_within_the_cluster_lifted_off_and_frozen_eV": 21.39, "binding_of_that_frozen_cluster_to_the_slab_eV": 7.71, "distance_to_its_periodic_image_ang": 8.8, "atoms_from_its_middle_ang": ["Nb -0.10 -1.80 -0.88", "Nb -0.84 1.10 -0.87", "Nb 1.79 -0.27 -0.73", "Nb -1.98 -0.84 0.49", "Nb 0.04 -0.08 1.50", "Nb 1.10 1.89 0.49"], "nearest_slab_atoms_ang": ["O -0.81 -1.41 -2.89", "O -0.03 1.22 -2.94", "O 1.86 -0.77 -2.90", "O -2.58 0.78 -2.89", "O 0.81 -3.42 -2.84", "Al 2.18 -2.46 -2.36", "Al -2.44 -0.86 -2.27", "Al 1.28 2.31 -2.28", "O -1.66 3.18 -2.81", "O 2.76 1.65 -2.92", "O -1.72 -3.84 -2.86", "Al 0.34 -0.32 -3.84", "Al -1.45 1.73 -4.10", "O 4.40 -0.36 -2.84"]}}, "states_in_HSE06+D3(BJ)": {"flat": {"moment_of_the_cell_muB": 0.0, "highest_filled_and_lowest_empty_level_on_the_mesh_from_the_vacuum_eV": [-3.8, -2.59]}, "heaped": {"moment_of_the_cell_muB": 2.0, "highest_filled_and_lowest_empty_level_on_the_mesh_from_the_vacuum_eV": [-3.85, -2.61]}, "clean slab": {"band_edges_from_the_vacuum_on_a_3x3_mesh_through_Gamma_eV": [-7.36, -1.19]}, "D3's_part_of_heaped_less_flat_which_can_jump_with_coordination_eV": 0.4}, "lone_adatom": {"binding_against_the_free_atom_eV": {"r²SCAN+rVV10": 3.18, "PBEsol": 3.5, "rev-vdW-DF2": 3.45, "HSE06+D3(BJ)": 3.2}, "in_r²SCAN+rVV10": {"each_atom's_nearest_in_the_slab_ang": ["O 2.13, O 2.17, O 2.18"], "heights_over_the_clean_slab's_highest_atom_but_H_ang": [1.41], "largest_move_of_a_slab_atom_but_H_ang": 0.62, "bader_charge_e": 0.92, "atoms'_Hirshfeld_moments_muB": [1.7], "moment_of_the_cell_muB": 1.0, "highest_filled_and_lowest_empty_level_on_the_mesh_from_the_vacuum_eV": [-4.1, -2.86]}}, "free_atom's_unpaired_electrons": {"r²SCAN+rVV10": 5.0, "PBEsol": 5.0, "rev-vdW-DF2": 5.0, "HSE06+D3(BJ)": 5.0}, "bulk_metal_cohesive_energy_eV": {"r²SCAN+rVV10": 6.76, "PBEsol": 7.7, "rev-vdW-DF2": 7.34}, "clean_slab_in_r²SCAN+rVV10": {"band_edges_from_the_vacuum_on_a_3x3_mesh_through_Gamma_eV": [-6.64, -1.28]}, "other_runs": "Those of the lone adatom, the clean slab and the other references are in this pair's record of two atoms, and each smaller cluster's in its own.", "notes_on_the_results": {"doubts": ["The program questioned the state or energy of the free atom in PBEsol (fractionally_occupied_shell) and the free atom in rev-vdW-DF2 (fractionally_occupied_shell)."]}, "run_times": ["relaxations with a learned potential, and not DFT, 5 runs (146 atoms): 2 to 27 s each on one shared H100.", "search for a cluster's structures on the learned potential PET-MAD-S v1.6.0 (146 atoms): 713 s on 8 vCPUs (Intel Xeon).", "search for a cluster's structures on the learned potential PET-OMat-S v1.0.0 (146 atoms): 998 s on 8 vCPUs (AMD EPYC).", "r²SCAN+rVV10 points of a first look at a cluster, in the DFT code, 9 runs (146 atoms): 223 to 1,185 s each on 8 vCPUs (AMD EPYC, AMD EPYC 9755, Intel Xeon).", "r²SCAN+rVV10 points of a first look at a cluster (first steps chosen on PET-MAD-S v1.6.0, corrected to them), in the DFT code, 7 runs (146 atoms): 328 to 856 s each on 8 vCPUs (AMD EPYC, AMD EPYC 9755, Intel Xeon).", "r²SCAN+rVV10 points of a first look at a cluster (first steps chosen on PET-OMat-S v1.0.0, corrected to them), in the DFT code, 7 runs (146 atoms): 287 to 1,013 s each on 8 vCPUs (AMD EPYC, AMD EPYC 9755, Intel Xeon).", "r²SCAN+rVV10 points that relax a cluster, in the DFT code, 3 runs (146 atoms): 417 to 1,267 s each on 8 vCPUs (AMD EPYC, AMD EPYC 9755).", "r²SCAN+rVV10 points that relax a cluster (first steps chosen on PET-OMat-S v1.0.0, corrected to them), in the DFT code, 3 runs (146 atoms): 318 to 473 s each on 8 vCPUs (AMD EPYC, AMD EPYC 9755).", "r²SCAN+rVV10 points that relax a cluster (first steps chosen on PET-MAD-S v1.6.0, corrected to them), in the DFT code, 2 runs (146 atoms): 209 to 390 s each on 8 vCPUs (AMD EPYC, AMD EPYC 9755).", "r²SCAN+rVV10 points that relax a cluster, with the search for lower states, in the DFT code, 2 runs (146 atoms): 654 to 1,352 s each on 16 vCPUs (AMD EPYC).", "r²SCAN+rVV10 points that relax a cluster, with the search for lower states (first steps chosen on PET-MAD-S v1.6.0, corrected to them), in the DFT code (146 atoms): 882 s on 16 vCPUs (AMD EPYC).", "PBEsol points that relax a cluster, with the search for lower states, in the DFT code, 2 runs (146 atoms): 465 to 1,398 s each on 16 vCPUs (AMD EPYC).", "rev-vdW-DF2 points that relax a cluster, with the search for lower states, in the DFT code, 2 runs (146 atoms): 305 to 1,141 s each on 16 vCPUs (AMD EPYC).", "HSE06+D3(BJ) single point of a cluster on its slab, with the search for lower states, in the DFT code, 2 runs (146 atoms): 1,378 to 1,743 s each on 32 vCPUs (AMD EPYC).", "r²SCAN+rVV10 single points of a cluster lifted off its slab, with the search for lower states, in the DFT code, 2 runs (6 atoms): 188 to 946 s each on 8 vCPUs (AMD EPYC, Intel Xeon)."]}